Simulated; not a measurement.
{"formula": "Ag2B2SeS3", "space_group": "C2", "property": "lattice thermal conductivity", "of": {"temperature_K": 300}, "method": {"name": "the phonons' Boltzmann equation with three-phonon, four-phonon and isotope scattering, and wave-like tunnelling between branches, on forces from r²SCAN", "program": "The DFT code, phono3py 4.13 and FourPhonon 1.3, with our own scripts for the force constants", "known_error": "In our test of r²SCAN near 300 K on 44 crystals that are bonded in three dimensions, it lay typically 13% above single crystals' measured values and 50% above polycrystals', and one in ten was off by a factor of 2."}, "notes": ["Se and S are ordered here on sites with like surroundings, over which a real sample may mix them at random. The conductivity is the ordered model's. Scattering by disorder is left out, so the disordered alloy's may be several times lower, above all where it mixes unlike masses.", "The conductivity is a mean over directions, for the perfect lattice as it is at 0 K, whether or not that survives to this temperature.", "The force constants were fitted to the forces in 178 randomly displaced supercells, with Born charges found by perturbation theory with r²SCAN.", "The strongest bonds set the cubic forces' share, which says little of a loosely held atom.", "The carriers' medians are weighted by the heat that each mode carries, and that of the free path needn't be the product of the other two. These medians follow whichever modes still carry the heat, so more scattering can raise them.", "Branches are counted from the lowest at each wavevector.", "The phonons' mesh has 1,210 wavevectors, and a listed mode's share of the heat is that of all its equivalent wavevectors together. The modes nearest Γ also stand for the longer waves that the mesh misses, so their shares, and those of the lowest frequencies, depend on the mesh. The four-phonon rates are sampled at random, so the lifetime and share of a mode that is scattered mostly that way can be far off.", "Tunnelling between branches is in the conductivity, and is left out of the shares of the heat and of the medians.", "The grains' walls are taken to scatter every phonon. The values by axis within one grain have the bulk crystal's tunnelling.", "An element's sites are numbered in the order in which the structure lists them.", "Wavevectors q are in the reciprocal axes of the conventional cell.", "The remaining notes are on the crystal's structure and ground state.", "r²SCAN puts Cu's and Ag's filled d levels too high, so such a compound's gap is typically 0.6 to 1.1 eV too narrow, and can close."], "caution": "Some of these results are doubtful; see the notes after them.", "structure": {"cell": {"a": 10.075, "b": 5.472, "c": 5.699, "beta": 121.21}, "sites": [["Ag", "4c", 0.1391, 0, 0.8991], ["B", "4c", 0.1289, 0.463, 0.3893], ["Se", "2a", 0, 0.6348, 0], ["S", "2b", 0, 0.296, 0.5], ["S", "4c", 0.2593, 0.2235, 0.3529]], "relaxed_in": "r²SCAN", "starting_structure": "a guess, made by putting other elements into a known structure and scaling its cell"}, "values": {"conductivity_W_per_m_K": 1.5, "conductivity_by_axis_W_per_m_K": {"a": 1.4, "b": 1.6, "c": 1.5}, "principal_conductivities_W_per_m_K": [1.4, 1.5, 1.6], "isotopically_pure_conductivity_W_per_m_K": 1.5, "conductivity_in_100_nm_grains_W_per_m_K": 1.3, "conductivity_by_axis_within_one_100_nm_grain_W_per_m_K": {"a": 1.3, "b": 1.3, "c": 1.3}, "frequency_below_which_heat_is_carried_in_100_nm_grains_cm-1": {"50%": 57, "90%": 309}, "percent_of_heat_by_the_lowest_three_branches_in_100_nm_grains": 49, "lattice_thermal_diffusivity_mm2_per_s": 0.74, "isochoric_heat_capacity_MJ_per_m3_K": 2.03, "heat_carriers": {"median_free_path_nm": 5.3, "median_speed_km_per_s": 1.7, "median_lifetime_ps": 4.4, "percent_of_heat_capacity_that_carries_half_the_heat": 3.2}, "frequency_below_which_heat_is_carried_cm-1": {"50%": 47, "90%": 296}, "percent_of_heat_by_frequency_cm-1": {"0 to 50": 52, "50 to 100": 13, "100 to 150": 4, "150 to 200": 9, "200 to 250": 8, "250 to 300": 5, "300 to 350": 3, "350 to 400": 2, "over 400": 4}, "percent_of_heat_by_branch": {"1": 15, "2": 25, "3": 16, "4": 3, "5": 5, "6": 2, "7 to 24": 35}, "modes_that_carry_the_most_heat": [{"branch": 3, "at": "q = (1/5, 0, 0)", "equivalent_wavevectors": 2, "frequency_cm-1": 33, "speed_km_per_s": 3.9, "lifetime_ps": 29, "percent_of_heat": 3.4}, {"branch": 3, "at": "q = (0, 1/11, 0)", "equivalent_wavevectors": 2, "frequency_cm-1": 29, "speed_km_per_s": 4.9, "lifetime_ps": 22, "percent_of_heat": 3.3}, {"branch": 2, "at": "q = (0, 1/11, 0)", "equivalent_wavevectors": 2, "frequency_cm-1": 15, "speed_km_per_s": 2.7, "lifetime_ps": 68, "percent_of_heat": 3.1}, {"branch": 3, "at": "q = (0, 0, 1/11)", "equivalent_wavevectors": 2, "frequency_cm-1": 32, "speed_km_per_s": 4.7, "lifetime_ps": 13, "percent_of_heat": 2.1}, {"branch": 2, "at": "q = (0, 1/11, 1/11)", "equivalent_wavevectors": 4, "frequency_cm-1": 20, "speed_km_per_s": 2.3, "lifetime_ps": 23, "percent_of_heat": 1.5}, {"branch": 2, "at": "q = (1/5, 1/11, −1/11)", "equivalent_wavevectors": 4, "frequency_cm-1": 22, "speed_km_per_s": 2.3, "lifetime_ps": 18, "percent_of_heat": 1.2}, {"branch": 3, "at": "q = (1/5, 0, −1/11)", "equivalent_wavevectors": 2, "frequency_cm-1": 31, "speed_km_per_s": 3.6, "lifetime_ps": 10, "percent_of_heat": 1.0}, {"branch": 2, "at": "q = (1/5, 0, −1/11)", "equivalent_wavevectors": 2, "frequency_cm-1": 19, "speed_km_per_s": 2.5, "lifetime_ps": 20, "percent_of_heat": 1.0}], "heat_capacity_weighted_anharmonic_linewidth_percent_of_frequency": 3.4, "cubic_forces_at_classical_thermal_displacements_percent_of_harmonic": 17, "four_phonon_percent_of_heat_carrying_phonons_scattering": 26, "tunnelling_percent_of_conductivity": 13}, "ground_state": {"method": "r²SCAN", "program": "dft", "energy_above_hull_meV_per_atom": 83, "magnetic_order": "none"}, "notes_on_the_results": {"notes": ["The direction of the lowest principal value lies 1° from the normal to b and c.", "The conductivity would be 40% higher without four-phonon scattering, and 1% lower in the relaxation-time approximation.", "Our own correction for the longest sound waves, which phono3py's mesh samples poorly, gives 9% of the conductivity.", "Tunnelling isn't calculated again for the mean values without four-phonon scattering, with one isotope of each element and in grains, but is held at 0.20 W/(m K).", "By the fitted force constants, the lowest optical mode at Γ is 40 cm⁻¹, moving the atoms mostly along b, with 81% of its kinetic energy on Ag; and the lowest mode of the waves that double the cell, at q = (1, 0, 1/2), is 14 cm⁻¹, with 63% of its kinetic energy on Ag, 25% on Se and 10% on S (10% on S2). Under 40 cm⁻¹ the fit can be off by tens of cm⁻¹, and can hide a weak instability.", "In its harmonic spectrum, by frozen waves, a mode at Γ or on the zone's boundary is too soft, beside the calculation's noise, to be sure of its frequency or that it's real."]}, "run_times": {"this_property": ["Drawing of randomly displaced supercells: 1 s on 4 vCPUs (Intel Xeon).", "r²SCAN single point, 154 runs: from 12 s (24 atoms, 12 k-points) to 33 s (40 atoms, 2×2×2 k-mesh) on 4 vCPUs (AMD EPYC), summing to 51 min.", "r²SCAN single point, 28 runs: from 6 s to 15 s (both of those: 40 atoms, 12 k-points) on 16 vCPUs (AMD EPYC), summing to 5.2 min.", "r²SCAN DFPT permittivity and Born charges with their ground state (8 atoms, 120 k-points, further k-points of its own for the field's response): 18 s on 16 vCPUs (AMD EPYC).", "phono3py and FourPhonon, phonon Boltzmann transport with three-phonon scattering and randomly sampled four-phonon processes, after a fit of force constants to given forces (8 atoms, 1,210 three-phonon q-points): 5.1 min on 16 vCPUs (Intel Xeon).", "Together these used 6.2 vCPU-hours."]}}